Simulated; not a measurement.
{"material": "P4/mmm NbRu(101) on Fm-3m SrS(100)", "family": "metals on semiconductors and insulators", "design": {"substrate": "SrS", "film": "NbRu", "fit": 1}, "method": "One abrupt interface between two stoichiometric slabs in vacuum, at 0 K, with the film strained to the substrate. Indices are on the axes of each space group's standard setting. Each crystal was relaxed beforehand in r²SCAN+rVV10 in VASP. The learned potential PET-MAD ranked its faces and endings, and with D3 chose the arrangement, and but for magnetic metals and some other magnets set the film's thinning and inner displacements and each slab's far face, which DFT holds as they are. r²SCAN+rVV10 in our DFT code (PAW, 480 eV, dipole correction) relaxed up to 6 Å on each side of the interface, and the same atoms of each slab alone, for up to three pairs of endings. The values are those of the pair with the highest work of separation less the cost of its two cuts, which is the potential's less what the bare slabs gain in DFT. Band edges are those of the unstrained bulk crystals in HSE06, plus any spin–orbit shift from r²SCAN in VASP, lined up by the atoms' potentials in each slab's middle, and followed to the interface along any field there.", "check_against_measurements": {"summary": "The barriers were compared with published measurements on 249 pairs, whatever face was measured and with a pair's two barriers related by its measured gap, and were 0.45 eV off for electrons and 0.53 for holes (root mean square), with the largest misses on wide gaps. Their differences between two substrates under one metal beat predicting none, though for electrons only narrowly without the gaps of over 5 eV, but those between two metals on one substrate didn't: they were 0.44 eV off against 0.38, though 70% of those measured at 0.2 eV or more had the right sign. The works were compared with those of 62 pairs, mostly from liquid drops on ceramics or glass and then raised by 28% (the median by which the solid metals' calculated surface energies exceed their liquids' measured surface tensions), and were 0.76 J/m² too high on average, most of all on nitrides, SiC and diamond, and their differences were worse than predicting none (1.04 against 0.54 J/m²). The dipole is unchecked. Where two metals' barriers were calculated to differ by 0.65 eV or more, the measured difference was typically a third of that, so a ranking of metals is the calculation's, and may not hold in real contacts. The 25 electron barriers that were calculated at 0.6 eV or less, with 1.5 eV or more for holes, were 0.5 eV too low on average. About a fifth of the library was added after this comparison: most of its magnets, ordered alloys and semimetals, every crystal of over 24 atoms, and those with Pr, Nd or a noble gas. Eleven electron barriers with those metals, seven of them Cr's, were then 0.77 eV off, or 0.43 without Cr on BN, which was 2.2 eV too low. Three more were stopped unfinished.", "properties": {"electron barrier": {"bar": "missed, with an error in a change of substrate of 0.63 eV, against a bar of 0.40 and 1.31 for predicting no change", "least_change_taken_as_resolved": "0.65 eV"}, "hole barrier": {"bar": "missed, with an error in a change of substrate of 0.80 eV, against a bar of 0.40 and 1.71 for predicting no change", "least_change_taken_as_resolved": "0.8 eV"}}, "failed": {"a barrier's change between two metals on one substrate": "an error of 0.44 eV, against a bar of 0.40 and 0.38 for predicting no change", "work of separation": "an error in a change of 1.04 J/m², against a bar of 0.45 and 0.54 for predicting no change"}}, "known_limit": "Against measurements of liquid metals on crystals with a gap, this method's works of separation did worse than predicting no change. They are those of ideal, clean faces, and can be many times the measured ones, above all on diamond, SiC and nitrides. Our DFT code often warns that a k-mesh, which is shifted off Γ, lacks the crystal's symmetry. For 107 bulk crystals with that warning, the HSE06 gaps were within 0.1 eV of VASP's. Its effect on the slabs is untested.", "warnings": ["Nothing tests how far the two crystals would react in time, or whether this interface could be grown. Other faces, endings or oxygen contents can give very different values."], "substrate": {"formula": "SrS", "space_group": "Fm-3m", "lattice_lengths_A": [6.025, 6.025, 6.025], "face": "(100)", "cells_in_the_ending": 1, "outer_planes_before_relaxing": "SrS, SrS at 3.0 Å", "on_the_relaxed_bare_face": "each element's outermost atom lies at a depth of 0.0 Å for S and 0.0 Å for Sr", "hse06_gap_eV": 3.42, "r2scan_rvv10_gap_without_spin_orbit_coupling_eV": 2.86, "spin_orbit_coupling_included": true, "bare_ionisation_energy_eV": 5.1, "bare_electron_affinity_eV": 1.68}, "film": {"formula": "NbRu", "space_group": "P4/mmm", "lattice_lengths_A": [3.039, 3.039, 3.399], "face": "(101)", "cells_in_the_ending": 1, "outer_planes_before_relaxing": "NbRu, NbRu at 2.3 Å", "on_the_relaxed_bare_face": "each element's outermost atom lies at a depth of 0.0 Å for Nb and 0.3 Å for Ru", "note": "The lattice lengths are the unstrained crystal's, and the bare levels the strained film's.", "bare_work_function_eV": 4.53}, "fit": "4 cells of NbRu(101) on 3 of SrS(100), with [010] along [001], in 54.4 Å² and 84 atoms; the film is strained by −0.9% and −0.9% in the plane and +1.2% along its normal", "values": {"electron_barrier_eV": 0.32, "hole_barrier_eV": 3.09, "work_of_separation_J_per_m2": 1.12, "shortest_distance_across_A": 2.62, "interface_dipole_eV": 2.52}, "standard_errors": {}, "definitions": {"electron_barrier_eV": "The substrate's conduction edge less the Fermi level.", "hole_barrier_eV": "The Fermi level less the substrate's valence edge.", "work_of_separation_J_per_m2": "The energy to part the interface into two relaxed slabs, with the film still strained.", "shortest_distance_across_A": "The shortest distance between an atom of the substrate and one of the film.", "interface_dipole_eV": "How far joining raises the film's levels against the substrate's, from where a common vacuum level puts them."}, "search": ["the learned potential PET-MAD, with D3's dispersion, relaxed 32 placings, and has a work of separation of 1.30 J/m² for this one", "SrS ends, before relaxing and in one cell of its face, in SrS, SrS at 3.0 Å", "NbRu ends, before relaxing and in one cell of its face, in NbRu, NbRu at 2.3 Å"], "other_endings": [], "bonding": "shortest distance across 2.62 Å (Nb–S, the film's atom first); contacts within 1.17 times their covalent radii and 0.7 Å of both atoms' shortest: Nb–S 5.5 per nm² at 2.62–2.78 Å, Ru–S 3.7 per nm² at 2.67–2.69 Å, Nb–Sr 3.7 per nm² at 3.06–3.15 Å, Ru–Sr 7.3 per nm² at 3.24–3.56 Å", "structure": {"cell_A": [[4.26, 4.26, 0.0], [-8.521, 4.26, 0.0], [0.0, 0.0, 43.2]], "symbols": "Sr S Sr S Sr S Sr S Sr S Sr S Sr S Sr S Sr S Sr S Sr S Sr S Sr S Sr S Sr S Sr S Sr S Sr S Nb Ru Nb Ru Nb Ru Nb Ru Nb Ru Nb Ru Nb Ru Nb Ru Nb Ru Nb Ru Nb Ru Nb Ru Nb Ru Nb Ru Nb Ru Nb Ru Nb Ru Nb Ru Nb Ru Nb Ru Nb Ru Nb Ru Nb Ru Nb Ru", "substrate_atoms": 36, "positions_from_the_learned_potential_A": [[-2.13, 6.39, 6.99], [-8.52, 4.26, 6.94], [-4.26, 4.26, 9.93], [-2.13, 6.39, 9.95], [-2.13, 6.39, 12.95], [-4.26, 4.26, 12.95], [-4.26, 4.26, 15.97], [-2.13, 6.39, 15.97], [-2.13, 6.38, 18.94], [-4.25, 4.24, 19.03], [-4.36, 4.35, 22.0], [-2.07, 6.32, 21.89], [-6.39, 6.39, 6.99], [0.0, 4.26, 6.94], [-8.52, 4.26, 9.93], [2.13, 2.13, 9.95], [2.13, 2.13, 12.95], [0.0, 0.0, 12.95], [0.0, 0.0, 15.97], [-6.39, 6.39, 15.97], [2.11, 2.14, 18.96], [4.24, 4.27, 18.98], [-4.13, 8.37, 21.96], [2.01, 2.24, 21.9], [-2.13, 2.13, 6.99], [-4.26, 4.26, 6.94], [0.0, 4.26, 9.93], [-2.13, 2.13, 9.95], [-2.13, 2.13, 12.95], [0.0, 4.26, 12.95], [0.0, 4.26, 15.97], [-2.13, 2.13, 15.97], [-2.13, 2.12, 18.93], [-0.01, 4.27, 18.99], [-0.05, 4.29, 22.0], [-2.01, 2.0, 22.75], [0.21, 4.01, 36.26], [-2.45, 4.53, 36.01], [-1.4, 5.61, 33.91], [-0.85, 2.93, 34.02], [0.14, 4.07, 31.65], [-2.53, 4.6, 31.65], [-1.47, 5.68, 29.29], [-0.95, 3.04, 29.48], [-0.21, 4.46, 26.94], [-2.87, 5.04, 26.99], [-1.92, 6.16, 24.48], [-1.41, 3.48, 24.86], [-5.12, 5.08, 36.26], [0.74, 1.33, 36.01], [1.8, 2.41, 33.91], [-6.18, 4.0, 34.02], [-5.19, 5.13, 31.65], [0.67, 1.41, 31.65], [1.68, 2.53, 29.29], [-6.25, 4.05, 29.52], [-5.57, 5.55, 27.25], [0.25, 1.89, 26.88], [1.61, 2.63, 24.49], [-6.66, 4.46, 25.04], [-1.92, 1.88, 36.26], [-4.58, 2.4, 36.01], [-3.53, 3.48, 33.91], [1.28, 5.06, 34.02], [-1.99, 1.94, 31.65], [-4.66, 2.47, 31.65], [-3.63, 3.58, 29.3], [1.16, 5.16, 29.48], [-2.33, 2.32, 27.18], [-5.06, 2.84, 26.99], [-4.0, 3.98, 25.03], [0.76, 5.65, 24.87], [-2.99, 7.21, 36.26], [2.87, 3.46, 36.01], [-0.33, 0.28, 33.91], [-4.05, 6.13, 34.02], [-3.06, 7.26, 31.65], [2.8, 3.54, 31.65], [-0.47, 0.41, 29.27], [-4.1, 6.2, 29.51], [-3.43, 7.67, 27.22], [2.36, 3.99, 26.88], [-0.82, 0.8, 24.82], [-4.49, 6.64, 25.04]], "relaxed_positions_A": [[-2.13, 6.39, 6.99], [-8.52, 4.26, 6.94], [-4.26, 4.26, 9.93], [-2.13, 6.39, 9.95], [-2.13, 6.39, 12.95], [-4.26, 4.26, 12.95], [-4.26, 4.26, 15.97], [-2.13, 6.39, 15.97], [-2.13, 6.39, 18.95], [-4.26, 4.25, 19.0], [-4.38, 4.37, 21.99], [-2.09, 6.34, 21.87], [-6.39, 6.39, 6.99], [0.0, 4.26, 6.94], [-8.52, 4.26, 9.93], [2.13, 2.13, 9.95], [2.13, 2.13, 12.95], [0.0, 0.0, 12.95], [0.0, 0.0, 15.97], [-6.39, 6.39, 15.97], [2.11, 2.15, 18.97], [4.25, 4.27, 18.95], [-4.15, 8.4, 21.94], [1.99, 2.26, 21.89], [-2.13, 2.13, 6.99], [-4.26, 4.26, 6.94], [0.0, 4.26, 9.93], [-2.13, 2.13, 9.95], [-2.13, 2.13, 12.95], [0.0, 4.26, 12.95], [0.0, 4.26, 15.97], [-2.13, 2.13, 15.97], [-2.13, 2.13, 18.98], [-0.01, 4.27, 18.96], [-0.06, 4.31, 22.0], [-2.04, 2.04, 22.68], [0.25, 3.99, 36.25], [-2.41, 4.5, 36.0], [-1.35, 5.58, 33.9], [-0.81, 2.91, 34.01], [0.18, 4.04, 31.64], [-2.48, 4.58, 31.64], [-1.48, 5.7, 29.26], [-0.93, 3.03, 29.52], [-0.22, 4.46, 27.0], [-2.86, 5.04, 26.96], [-1.92, 6.16, 24.48], [-1.36, 3.44, 24.85], [-5.07, 5.05, 36.25], [0.79, 1.31, 36.0], [1.84, 2.39, 33.9], [-6.13, 3.97, 34.01], [-5.15, 5.11, 31.64], [0.71, 1.38, 31.64], [1.7, 2.52, 29.23], [-6.24, 4.07, 29.54], [-5.55, 5.53, 27.24], [0.27, 1.87, 26.87], [1.61, 2.63, 24.5], [-6.64, 4.44, 25.01], [-1.88, 1.86, 36.25], [-4.54, 2.37, 36.0], [-3.48, 3.45, 33.9], [1.32, 5.04, 34.01], [-1.95, 1.91, 31.64], [-4.61, 2.44, 31.64], [-3.61, 3.58, 29.26], [1.18, 5.15, 29.51], [-2.33, 2.31, 27.15], [-5.06, 2.84, 26.97], [-3.98, 3.96, 24.99], [0.8, 5.6, 24.85], [-2.94, 7.18, 36.25], [2.92, 3.44, 36.0], [-0.29, 0.26, 33.9], [-4.0, 6.1, 34.01], [-3.02, 7.24, 31.64], [2.84, 3.51, 31.64], [-0.45, 0.41, 29.25], [-4.1, 6.2, 29.54], [-3.43, 7.68, 27.24], [2.37, 3.96, 26.87], [-0.8, 0.77, 24.82], [-4.45, 6.63, 25.0]], "largest_force_eV_per_A": 0.034}, "run_times": ["structure search with the learned potential PET-MAD and D3 (84 atoms): 163 s on 16 vCPUs (AMD EPYC).", "r²SCAN+rVV10 potentials and edges of a bulk crystal in our DFT code (2 atoms): 4 s on 16 vCPUs (AMD EPYC).", "HSE06 band edges of a bulk crystal in our DFT code (2 atoms): 4 s on 16 vCPUs (AMD EPYC).", "r²SCAN+rVV10 relaxation of a slab in our DFT code, 3 runs (36 to 84 atoms): 27 to 254 s each on 16 vCPUs (AMD EPYC).", "r²SCAN+rVV10 single point of a slab in our DFT code, 3 runs (36 to 84 atoms): 36 to 196 s each on 16 vCPUs (AMD EPYC, Intel Xeon)."]}